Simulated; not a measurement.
{"series": "Core-level shifts of the host's atoms around a guest on a site of O next to a vacancy of In in bixbyite In₂O₃", "what_changes": "the guest and the charge, and with them at times the shape or the kind of site", "about": "These values are gathered from the members' own records, and the series may have further members that aren't given here. A pair of members is compared in the methods that have both. The methods disagree on it if two put it in opposite orders, each by more than any stated margin, and it's otherwise too close to tell if one is within that margin. Signs are counted likewise. A percentage is null where the mean size is within the margin. Agreement between methods doesn't show that they're right.", "quantities": [{"quantity": "the In 3d shift of the defect's own In, or else of the one whose bonds it changes most, or if our count of bonds finds none, of the one within 5.5 Å that has the largest initial-state shift, against its own site in the perfect crystal (or, if it's on none, the mean of the sites), in eV", "methods_and_checks": ["Each is a ΔSCF shift in VASP, with a whole core hole, on r²SCAN's structure in a cell of 160 sites, and is positive for a higher binding energy. A small v is a vacancy. This method missed its lab check: r²SCAN's shifts of hosts' atoms were a mean 56% off those measured for the same bonds at surfaces, at interfaces and in films, mostly too large at charged defects and too small at neutral ones, and its shifts of guests were 89% off. That of Si–H in silicon had the wrong sign, and no metal's line was checked."], "members": [{"member": "F_O–v_In(-2)", "note": "The In is on or near a site of its own, 2.2 Å from the nearest part of the defect, and has 5 O at 2.10 to 2.24 Å and 1 F at 2.21 Å. The empty site of In is of kind 1 of 2, which has 6 O at 2.18 Å in the perfect crystal.", "r²SCAN": -0.52, "HSE06": -0.52, "PBEsol": -0.51}, {"member": "N_O–v_In(+2)", "note": "The In is on or near a site of its own, 2.3 Å from the nearest part of the defect, and has 5 O at 2.07 to 2.17 Å. The empty site of In is of kind 2 of 2, which has 6 O at 2.13 to 2.23 Å in the perfect crystal.", "r²SCAN": 1.1, "HSE06": 1.16, "PBEsol": 1.06}], "agreement": {"margin": 0.1, "all methods": {"on_each_member's_sign": {"agree": 2, "disagree": 0}, "on_each_pair's_order": {"agree": 1, "disagree": 0}}, "HSE06 against r²SCAN": {"on_each_member's_sign": {"agree": 2, "disagree": 0}, "on_each_pair's_order": {"agree": 1, "disagree": 0}, "mean_difference": 0.03, "mean_absolute_difference_as_percent_of_the_mean_size": 3.7, "mean_absolute_difference_in_changes_between_members_as_percent_of_their_mean_size": 3.7}, "PBEsol against r²SCAN": {"on_each_member's_sign": {"agree": 2, "disagree": 0}, "on_each_pair's_order": {"agree": 1, "disagree": 0}, "mean_difference": -0.015, "mean_absolute_difference_as_percent_of_the_mean_size": 3.1, "mean_absolute_difference_in_changes_between_members_as_percent_of_their_mean_size": 3.1}}}, {"quantity": "the O 1s shift of any O that is bonded to H, or else of the defect's own O, or else of the one whose bonds it changes most, or if our count of bonds finds none, of the one within 5.5 Å that has the largest initial-state shift, against its own site in the perfect crystal (or, if it's on none, the mean of the sites), in eV", "methods_and_checks": ["Each is a ΔSCF shift in VASP, with a whole core hole, on r²SCAN's structure in a cell of 160 sites, and is positive for a higher binding energy. A small v is a vacancy. This method missed its lab check: r²SCAN's shifts of hosts' atoms were a mean 56% off those measured for the same bonds at surfaces, at interfaces and in films, mostly too large at charged defects and too small at neutral ones, and its shifts of guests were 89% off. That of Si–H in silicon had the wrong sign, and no metal's line was checked."], "members": [{"member": "F_O–v_In(-2)", "note": "The O is on or near a site of its own, 2.4 Å from the nearest part of the defect, and has 3 In at 2.04 to 2.13 Å. The empty site of In is of kind 1 of 2, which has 6 O at 2.18 Å in the perfect crystal.", "r²SCAN": -1.53, "HSE06": -1.58, "PBEsol": -1.46}, {"member": "N_O–v_In(+2)", "note": "The O is on or near a site of its own, 1.3 Å from the nearest part of the defect, and has 1 N at 1.26 Å and 1 In at 2.39 Å. The empty site of In is of kind 2 of 2, which has 6 O at 2.13 to 2.23 Å in the perfect crystal. With the hole the lowest empty level lies only 0.03 eV in r²SCAN and 0.03 eV in PBEsol above the highest filled one, at this k-point, and the far atoms feel only part of the charge that they do of a hole in the perfect crystal (75% in PBEsol). So some charge may have fallen towards that hole, or another final state may lie close by, and this shift is less sure.", "r²SCAN": 3.88, "HSE06": 4.15, "PBEsol": 3.61}], "agreement": {"margin": 0.1, "all methods": {"on_each_member's_sign": {"agree": 2, "disagree": 0}, "on_each_pair's_order": {"agree": 1, "disagree": 0}}, "HSE06 against r²SCAN": {"on_each_member's_sign": {"agree": 2, "disagree": 0}, "on_each_pair's_order": {"agree": 1, "disagree": 0}, "mean_difference": 0.11, "mean_absolute_difference_as_percent_of_the_mean_size": 5.9, "mean_absolute_difference_in_changes_between_members_as_percent_of_their_mean_size": 5.9}, "PBEsol against r²SCAN": {"on_each_member's_sign": {"agree": 2, "disagree": 0}, "on_each_pair's_order": {"agree": 1, "disagree": 0}, "mean_difference": -0.1, "mean_absolute_difference_as_percent_of_the_mean_size": 6.3, "mean_absolute_difference_in_changes_between_members_as_percent_of_their_mean_size": 6.3}}}]}